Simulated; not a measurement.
{"reaction": "Ta(CH3O)5 + Al(CH3)3 → Ta(CH3O)4(CH3) + Al(CH3O)(CH3)2", "what": "Exchange of ligands in the gas: CH3O on Ta changes places with CH3 on the Al of Al(CH3)3.", "about": "One reaction of two uncharged molecules in the gas. The first is a precursor for atomic layer or chemical vapour deposition, a fragment of one or the product of its earlier exchanges, and the other a co-reactant, etchant, by-product or radical that it may meet. Such reactions run where doses overlap, and are only analogues of those on a surface. The reaction was listed by rule, so the same pair may react faster in another way, and its molecules may never have been made. Each is taken as a monomer, though some, such as BH3 and many of Al's, dimerise. Formulas show which atoms are joined, and no multiple bonds.", "method": {"program": "PySCF 2.15.1, in Gaussian basis sets with density fitting. Elements beyond Kr have scalar-relativistic core potentials, and lighter ones no relativity.", "search": "The learned potential OrbMol-v2 searched each molecule's shapes, conformers and spins. It sought the path from random guesses with the bonds half made, and by drawing the free molecules together, and followed each saddle down on both sides. Isomers of one complex are taken to interconvert freely.", "structures": "The lowest few forms of each molecule and the lowest path's saddles were relaxed in ωB97X-D3(BJ), in def2-TZVP with def2-SVP on C and H. So were that path's intermediates, and the reactants' complex and the deepest one where the potential binds them by over 34 kJ/mol, in one whole spin. That functional also gave the harmonic vibrations (by finite differences), the dipoles, the Mayer bond orders and the Hirshfeld charges, whose free atoms are spherical, spin-restricted Hartree–Fock ones.", "energies": "Single points on those structures in def2-TZVPD, with no counterpoise correction. ωB97M-V is the main method, and each molecule has the spin that is lowest in it. Open shells are unrestricted, and so is a singlet saddle, pair's complex or molecule with a partly filled d shell, where ωB97X-D3(BJ) finds that lower. Those states were tested for stability only in that functional, from which the others start. The d⁰ molecules of Cr, Ru and Os were tested too, unless a doubt says otherwise, but are taken as open shells only where all four functionals prefer that by 8 kJ/mol or more, since exact exchange favours it. Other singlet molecules are restricted and untested. r²SCAN has no exact exchange, and usually puts barriers too low. Spin–orbit coupling is left out, but for the levels of free O, OH and halogen atoms, which are from separate first-order PBE0 runs in our DFT code.", "thermal_terms": "Ideal gases at 1 bar, of rigid rotors with unscaled harmonic vibrations, each in one conformer. The entropy of modes under about 100 cm⁻¹ is damped by Grimme's formula. All the methods share these terms.", "rates": "Transition-state theory from the free reactants over each saddle, with Eckart's tunnelling. That is in series with their meeting, as hard spheres 5 Å across, and with the products' parting, by detailed balance with such a meeting (or for a single product, with its falling apart at kT/h). They're forward rates, in the limit of high pressure, with any complex in a steady state. An error of 10 kJ/mol changes one eightfold at 300 °C. The shared entropies' error can be tenfold too, and isn't in the spread."}, "known_errors": ["Against measurements on small molecules, ωB97M-V missed three of our five marks. Its reaction enthalpies are off by 7 kJ/mol on average (8%) in 27 cases with no transition metal, which passed, and by 20 (24%) in 14 with one, which missed. Its 16 rates of abstraction are off threefold on average, which passed. Its 12 other rates are off twentyfold, and their changes between like cases by 106%, which missed. The worst are its only two of transition metals: Ti(NMe2)4 with NH3 is ten million times too slow, for no known reason, and Fe(CO)4 with H2, which changes spin, 20,000 times too fast. Its 20 activation energies are off by 7 kJ/mol (42%), which missed. In that order CCSD(T), which lacks that Ti case, is off by 6%, 16%, elevenfold, eightfold and 21%. Four more cases have no calculated rate. Nearly all the rates are of silanes and germanes, and none is of Mo, W, Ru, Rh or Ir, nor of an exchange between centres, a silylation, an addition to an oxo or a transfer of O.", "In 47 random cases with a rate, most of them small, a separate search from other random starts gave one over ten times higher in 1 (2%), by 300,000 times, and over ten times lower in 2.", "DFT refines only the potential's lowest saddle for a stage, unless that fails. "], "molecules": {"Ta(CH3O)5": {"spin": "singlet", "reacting_bonds": ["Ta–O 1.92 Å, order 1.05"], "charges_e": ["Ta +0.87"], "dipole_D": 1.15, "symmetry_number": 1}, "Al(CH3)3": {"spin": "singlet", "reacting_bonds": ["Al–C 1.96 Å, order 1.05"], "dipole_D": 0.01, "symmetry_number": 6}, "Ta(CH3O)4(CH3)": {"spin": "singlet", "reacting_bonds": ["Ta–C 2.15 Å, order 1.08"], "charges_e": ["Ta +0.82"], "dipole_D": 1.21, "symmetry_number": 4}, "Al(CH3O)(CH3)2": {"spin": "singlet", "reacting_bonds": ["Al–O 1.70 Å, order 1.14"], "charges_e": ["Al +0.62"], "dipole_D": 1.07, "symmetry_number": 1}}, "reaction_enthalpy_at_298_K_kJ_mol": {"ωB97M-V": -1.9, "PW6B95-D3(BJ)": -1.8, "PBE0-D3(BJ)": 0.3, "r²SCAN-D4": 0.5, "range": "2.4 kJ/mol, of values near zero", "signs": "too near zero to tell"}, "of_which_zero_point_kJ_mol": 1.8, "reaction_entropy_at_298_K_J_mol_K": 8.0, "ωB97M-V_reaction_free_energy_at_1_bar_kJ_mol": {"100 °C": -5.2, "200 °C": -6.4, "300 °C": -7.8, "400 °C": -9.2}, "paths": [{"whole_spin": "singlet", "tries": 100, "path": "The lowest found. A lower one may exist.", "stages": [{"no_barrier": "On the potential the free reactants can fall together into an intermediate with both the old and the new bonds with no barrier. ωB97X-D3(BJ) single points at 17 places on that approach, from +5 to -161 kJ/mol over those molecules in their lowest spins, show none over 4 kJ/mol, though one between two of them wouldn't show, and that functional and basis tend to bind more than ωB97M-V does."}, {"no_barrier": "On the potential the free products can fall together into an intermediate with both the old and the new bonds with no barrier. ωB97X-D3(BJ) single points at 23 places on that approach, from +7 to -160 kJ/mol over those molecules in their lowest spins, show none over 4 kJ/mol, though one between two of them wouldn't show, and that functional and basis tend to bind more than ωB97M-V does."}], "lowest_complexes_found": [{"what": "the products' complex", "enthalpy_over_the_free_reactants_at_298_K_kJ_mol": {"ωB97M-V": -191.4, "PW6B95-D3(BJ)": -184.0, "PBE0-D3(BJ)": -178.7, "r²SCAN-D4": -181.6, "range": "12.7 kJ/mol, 7% of their mean size", "signs": "agree"}, "entropy_at_298_K_J_mol_K": -207.7, "parting": ["Ta–O 2.16 Å, order 0.47", "Al–C 4.66 Å, order 0.00"], "forming": ["Ta–C 2.19 Å, order 1.07", "Al–O 1.83 Å, order 0.66"], "other_bonds_between_the_two": ["O–Al 1.83 Å, order 0.64"], "charge_on_the_first_reactants_atoms_e": 0.16}, {"what": "an intermediate with both the old and the new bonds", "enthalpy_over_the_free_reactants_at_298_K_kJ_mol": {"ωB97M-V": -126.8, "PW6B95-D3(BJ)": -127.4, "PBE0-D3(BJ)": -121.2, "r²SCAN-D4": -125.0, "range": "6.2 kJ/mol, 5% of their mean size", "signs": "agree"}, "entropy_at_298_K_J_mol_K": -211.7, "parting": ["Ta–O 2.12 Å, order 0.52", "Al–C 2.08 Å, order 0.70"], "forming": ["Ta–C 2.50 Å, order 0.46", "Al–O 1.83 Å, order 0.61"], "charge_on_the_first_reactants_atoms_e": 0.13}]}], "rates": {"no_saddle": "The methods enter only by the reaction's free energy, so their agreement says nothing of the rate's error.", "°C": [100, 200, 300, 400], "log10_rate_constant_cm3_per_molecule_and_s": {"ωB97M-V": [-9.6, -9.6, -9.5, -9.5], "PW6B95-D3(BJ)": [-9.6, -9.6, -9.5, -9.5], "PBE0-D3(BJ)": [-9.7, -9.6, -9.6, -9.5], "r²SCAN-D4": [-9.7, -9.6, -9.6, -9.5], "range": [0.1, 0.0, 0.1, 0.0]}, "ωB97M-V_log10_chance_per_collision": [-0.1, -0.1, -0.1, -0.1], "ωB97M-V_limited_at_300_°C_by": "the reactants' meeting, so this is only a ceiling, and the need to line up can make the real rate far lower"}, "doubts": ["Some of these results are doubtful; see the notes after them."], "notes_on_the_results": {"doubts": ["At 100 °C and 1 bar a complex's free energy in ωB97M-V is 109 kJ/mol under both the free reactants' and the products'. So once collisions have cooled it the pair can be held there, and the products may come far more slowly than this rate, which counts only free reactants."]}, "run_times": ["search over shapes, conformers and spins, with the learned potential OrbMol-v2, 2 runs (25 to 26 atoms): 80 to 218 s each on 16 vCPUs (AMD EPYC, Intel Xeon).", "ωB97X-D3(BJ) relaxations and vibrations, and single points in four functionals, in PySCF, 2 runs (25 to 26 atoms): 1,601 to 2,160 s each on 16 vCPUs (AMD EPYC).", "search over shapes, conformers and spins, with the learned potential OrbMol-v2, 2 runs (13 to 14 atoms): 26 to 43 s each on 4 vCPUs (AMD EPYC).", "ωB97X-D3(BJ) relaxations and vibrations, and single points in four functionals, in PySCF (13 atoms): 320 s on 4 vCPUs (AMD EPYC).", "ωB97X-D3(BJ) relaxations and vibrations, and single points in four functionals, in PySCF (14 atoms): 233 s on 8 vCPUs (AMD EPYC).", "search for a reaction's path, with the learned potential OrbMol-v2 (39 atoms): 2,433 s on 16 vCPUs (AMD EPYC).", "ωB97X-D3(BJ) single points along a path, in PySCF, 2 runs (39 atoms): 1,096 to 1,192 s each on 32 vCPUs (AMD EPYC).", "ωB97X-D3(BJ) relaxation of a complex, its vibrations, and single points in four functionals, in PySCF, 3 runs (39 atoms): 6,449 to 8,944 s each on 32 vCPUs (AMD EPYC)."]}